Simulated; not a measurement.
{"solid": "CoZn13", "about": "A crystal that was tested as a rival to conductors in their atomic layer deposition. It may be unstable, or no solid at these temperatures. It was relaxed from a database's structure, with no shaking. No other forms were searched, so this needn't be the lowest or the usual one.", "method": "Plane-wave PAW DFT, with no Hubbard U or spin–orbit coupling. rev-vdW-DF2 made the structures, and the other functionals are single points on those. Each energy had a search for lower electronic states, and is extrapolated to no smearing. optB88-vdW is close kin to rev-vdW-DF2, so their agreement shows little, and RPBE has no dispersion, which leaves layered and molecular crystals strained or unbound. Every functional's thermal terms come from rev-vdW-DF2's harmonic phonons (by phonopy), at a fixed volume, with no electronic, magnetic or configurational entropy. Melting, sublimation and other changes of phase are ignored.", "lab_check": "This sort of solid hasn't been checked against measurements here.", "formation_in_eV_an_atom": {"from": "solid Co and solid Zn", "static_energy": {"rev-vdW-DF2": -0.053, "r²SCAN+rVV10": -0.05, "optB88-vdW": -0.048, "RPBE": -0.046}, "agreement_on_that": "The methods agree on the sign, and range over 0.01 eV an atom, or 14% of their mean.", "enthalpy_at_298_K": {"rev-vdW-DF2": -0.053, "r²SCAN+rVV10": -0.05, "optB88-vdW": -0.048, "RPBE": -0.046}, "free_energy_at_200_°C": {"rev-vdW-DF2": -0.044, "r²SCAN+rVV10": -0.041, "optB88-vdW": -0.039, "RPBE": -0.037}, "free_energy_at_300_°C": {"rev-vdW-DF2": -0.042, "r²SCAN+rVV10": -0.039, "optB88-vdW": -0.037, "RPBE": -0.035}, "free_energy_at_400_°C": {"rev-vdW-DF2": -0.04, "r²SCAN+rVV10": -0.037, "optB88-vdW": -0.035, "RPBE": -0.033}}, "in_rev-vdW-DF2": {"space_group": "C2/m (12)", "volume_in_Å³_an_atom": 14.26, "shortest_distances_in_Å": {"Co–Zn": 2.517, "Zn–Zn": 2.532}, "structure": {"cell": {"a_Å": 6.557, "b_Å": 6.557, "c_Å": 5.035, "alpha": 99.226, "beta": 99.226, "gamma": 70.11}, "fractional_positions": "Zn 0.0000 0.0000 0.0000; Zn 0.6133 0.6133 0.9313; Zn 0.3867 0.3867 0.0687; Zn 0.2224 0.2224 0.3738; Zn 0.7776 0.7776 0.6262; Zn 0.3717 0.7832 0.3183; Zn 0.2168 0.6283 0.6817; Zn 0.6283 0.2168 0.6817; Zn 0.7832 0.3717 0.3183; Zn 0.3556 0.9965 0.8012; Zn 0.0035 0.6444 0.1988; Zn 0.6444 0.0035 0.1988; Zn 0.9965 0.3556 0.8012; Co 0.0000 0.0000 0.5000"}, "phonons": {"atoms_in_the_supercell": 56, "highest_in_cm⁻¹_with_no_LO–TO_splitting": 251, "zero_point_energy_in_eV_an_atom": 0.024, "entropy_at_298_K_in_J/K_a_mole_of_formula_units": 559.3}}, "run_times": ["rev-vdW-DF2 relaxation of a crystal (14 atoms): 15 s on 16 vCPUs (AMD EPYC).", "rev-vdW-DF2 single point, with a search for lower electronic states (14 atoms): 22 s on 16 vCPUs (AMD EPYC).", "r²SCAN+rVV10 single point, with a search for lower electronic states (14 atoms): 33 s on 16 vCPUs (AMD EPYC).", "optB88-vdW single point, with a search for lower electronic states (14 atoms): 23 s on 16 vCPUs (AMD EPYC).", "RPBE single point, with a search for lower electronic states (14 atoms): 18 s on 16 vCPUs (AMD EPYC).", "rev-vdW-DF2 forces for phonopy's finite displacements, in the DFT code (56 atoms): 240 s on 16 vCPUs (AMD EPYC)."]}